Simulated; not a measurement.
{"property": "how strain changes a point defect's energies", "host": "polar orthorhombic HfO2", "formula": "HfO2", "defect": "F on a site of O paired with Y on a site of Hf", "symbol": "F_O–Y_Hf", "method": "Plane-wave PAW DFT, in a supercell of 144 sites with one k-point away from Γ, Gaussian smearing of 0.01 eV and no symmetry, at 0 K and without vibrations, dispersion or spin–orbit coupling. Each charge starts from its own lowest site, structure and spin, which a search of many sites, rebonded shapes and random moves had found in r²SCAN and HSE06, without strain and with an older build. HSE06 relaxed the atoms to 0.005 eV/Å without strain, and to 0.01 at each strain of the series. DD-r²SCAN and r²SCAN each moved the atoms again, without strain. Each method has its own lattice and elastic constants, and its cutoff's middle is 510 eV in HSE06, 570 eV in DD-r²SCAN and 570 eV in r²SCAN. DD-r²SCAN is a dielectric-dependent global hybrid on r²SCAN, whose 21.2% of exact exchange is the inverse of r²SCAN's optical permittivity. Each relaxed cell was searched for lower electronic states, with an open shell's net spin held. A strained one starts from the unstrained structure and magnetic order, so another form may come lower under strain. Dipoles come from the stress less the perfect supercell's, averaged over the defect's own symmetry. Charged formation energies have Kumagai and Oba's correction, with r²SCAN's static permittivity and its slope in the strain. Their dipoles take the band edge's own slope, in place of the program's estimated offset.", "known_error": "Against measurements, and as a share of their mean size, HSE06 missed the volumes of 12 dopants in Si, Ge, GaAs and diamond by 20% on average, the pressure shifts of 16 levels in Si, Ge, GaAs and InP by 19%, and the traceless dipoles of 6 defects in Si and diamond by 26%, with every clear sign right. Most of those levels' shifts are largely the band's own. No other host was checked, and so no oxide or nitride.", "definitions": "Strain and stress are positive in tension. The conventional cell's a lies along x and its b in the plane of x and y, and tensors are listed as xx, yy, zz, yz, xz and xy. The elastic dipole is minus the formation energy's slope in the strain, with the atoms' chemical potentials fixed. The relaxation volume is that energy's slope in the pressure, where 1 Å³ is 6.24 meV/GPa. It's the crystal's change of volume at a fixed number of sites. An atom's listed neighbours are only its nearest, and may leave out bonds that are over about a tenth longer. A charged defect's values depend on where its electrons go, and have the Fermi level tied to the valence band's top unless they name the conduction band. Where a strain splits either edge, dipoles and slopes take its mean, while the series takes the highest valence state and the lowest conduction one. Under biaxial strain the crystal is a film on the named plane with a free face, and under uniaxial stress a bar along the named direction with free sides, both by linear elasticity. The values hold only for the printed form and its copies under the host's symmetry. Any form on an unlike site or along an unlike bond wasn't strained, though it can lie close in energy and have slopes of the other sign.", "notes": ["All the methods share a supercell and k-point that needn't have the host's symmetry. Where an unpaired electron has nearly equal orbitals to choose from, that can pick one or turn the dipole."], "host_crystal": {"space_group": "Pca2_1", "a_b_c_Å": {"HSE06": [5.245, 5.034, 5.061], "DD-r²SCAN": [5.226, 5.017, 5.043], "r²SCAN": [5.246, 5.03, 5.059]}, "volume_per_atom_Å3": {"HSE06": 11.14, "DD-r²SCAN": 11.02, "r²SCAN": 11.12}, "bulk_modulus_GPa": {"HSE06": 222, "DD-r²SCAN": 235, "r²SCAN": 223}, "elastic_constants_in_HSE06_GPa": {"C11": 384, "C12": 146, "C13": 108, "C22": 425, "C23": 134, "C33": 416, "C44": 100, "C55": 93, "C66": 137}, "band_gap_eV": {"HSE06": 6.09, "DD-r²SCAN": 6.9, "r²SCAN": 4.94}, "gap_under_pressure_meV_per_GPa": {"HSE06": 8.8, "DD-r²SCAN": 11.3, "r²SCAN": 11.1}, "dipole_to_add_per_unit_charge_for_the_conduction_band_in_HSE06_eV": [-0.1, 2.9, 3.4, 0.0, 0.0, 0.0]}, "states": [{"charge": 1, "net_spin_μB": 1, "structure_in_HSE06": {"point_group_within_0.04_Å": "1", "in_words": "One Y has 6 O at 2.19 to 2.36 Å and 1 F at 2.19 Å, and lies on a site of Hf, which in the perfect crystal has 7 neighbours at a mean 2.15 Å. One F has 2 Hf at 2.18 to 2.23 Å, 1 Y at 2.19 Å and 1 O at 2.40 Å, and lies on a site of O, which in the perfect crystal has 3 neighbours at a mean 2.10 Å. The largest moments, in μB, are 0.62 on O and 0.26 on O.", "nearest_atoms_Å": ["Y 0.44 -0.93 0.38", "F -0.44 0.93 -0.39", "O -1.00 -1.90 1.72", "Hf 0.12 1.91 -2.25", "O 1.56 -2.31 -0.93", "Hf -2.29 1.90 0.40", "O 2.19 0.20 -0.42", "O 1.69 -2.24 1.71", "O -1.20 -1.88 -0.92", "O 1.13 0.28 2.28", "O -1.17 3.16 -0.89", "O 3.45 0.80 2.18"]}, "Bader_charges_and_volumes_in_HSE06": "Y +2.29 e and 11.3 Å³; F -0.83 e and 10.9 Å³; the perfect host's Hf +2.78 e and 9.7 Å³; the perfect host's O -1.39 e and 11.9 Å³", "elastic_dipole_eV": {"HSE06": [7.5, 11.3, 12.4, -2.8, 1.3, -3.4], "DD-r²SCAN": [8.9, 10.8, 12.2, -2.2, 1.2, -4.4], "r²SCAN": [7.4, 11.3, 12.3, -3.0, 1.1, -1.8]}, "relaxation_volume_Å3": {"HSE06": 7.4, "DD-r²SCAN": 7.3, "r²SCAN": 7.4}, "relaxation_volume_with_the_Fermi_level_at_the_conduction_band_Å3": {"HSE06": 8.8, "DD-r²SCAN": 9.1, "r²SCAN": 9.1}, "slopes_of_the_formation_energy": {"meV_per_%_of_biaxial_strain": {"(0 0 1)": {"HSE06": -115, "DD-r²SCAN": -124, "r²SCAN": -113}}, "meV_per_%_of_strain_under_uniaxial_stress": {"[1 0 0]": {"HSE06": -22, "DD-r²SCAN": -35, "r²SCAN": -19}}}}, {"charge": 0, "net_spin_μB": 0, "structure_in_HSE06": {"point_group_within_0.1_Å": "1", "in_words": "One Y has 6 O at 2.19 to 2.33 Å and 1 F at 2.20 Å, and lies on a site of Hf, which in the perfect crystal has 7 neighbours at a mean 2.15 Å. One F has 2 Hf at 2.19 to 2.23 Å, 1 Y at 2.20 Å and 1 O at 2.41 Å, and lies on a site of O, which in the perfect crystal has 3 neighbours at a mean 2.10 Å.", "nearest_atoms_Å": ["Y 0.44 -0.92 0.40", "F -0.45 0.92 -0.42", "O -1.02 -1.93 1.69", "Hf 0.12 1.90 -2.29", "Hf -2.29 1.89 0.38", "O 1.57 -2.31 -0.96", "O 2.21 0.18 -0.43", "O 1.70 -2.28 1.68", "O 1.01 0.16 2.30", "O -1.19 -1.89 -0.95", "O -1.17 3.15 -0.93"]}, "Bader_charges_and_volumes_in_HSE06": "Y +2.28 e and 11.3 Å³; F -0.83 e and 11.0 Å³", "elastic_dipole_eV": {"HSE06": [8.2, 9.4, 10.1, -2.6, 0.1, -1.6], "DD-r²SCAN": [8.7, 9.8, 10.5, -2.7, 0.2, -1.6], "r²SCAN": [8.4, 9.5, 10.3, -2.7, 0.1, -1.5]}, "relaxation_volume_Å3": {"HSE06": 6.6, "DD-r²SCAN": 6.6, "r²SCAN": 6.8}, "slopes_of_the_formation_energy": {"meV_per_%_of_biaxial_strain": {"(0 0 1)": {"HSE06": -116, "DD-r²SCAN": -122, "r²SCAN": -118}}, "meV_per_%_of_strain_under_uniaxial_stress": {"[1 0 0]": {"HSE06": -37, "DD-r²SCAN": -39, "r²SCAN": -38}}}}, {"charge": -2, "net_spin_μB": 0, "structure_in_HSE06": {"point_group_within_0.1_Å": "1", "in_words": "One Y has 1 F at 2.18 Å and 6 O at 2.20 to 2.33 Å, and lies on a site of Hf, which in the perfect crystal has 7 neighbours at a mean 2.15 Å. One F has 1 Y at 2.18 Å, 2 Hf at 2.20 to 2.27 Å and 1 O at 2.41 Å, and lies on a site of O, which in the perfect crystal has 3 neighbours at a mean 2.10 Å. The host's other largest moves are O by 0.67 Å.", "nearest_atoms_Å": ["Y 0.43 -0.93 0.37", "F -0.44 0.92 -0.39", "Hf -2.28 1.88 0.36", "O -1.03 -1.93 1.67", "O 2.27 0.13 -0.38", "O 1.55 -2.32 -0.99", "O 1.70 -2.29 1.63", "O 1.01 0.15 2.28", "Hf 0.07 1.88 -2.38", "O -1.21 -1.92 -0.95", "O -1.17 3.15 -0.93", "O -0.75 0.47 -5.93"]}, "Bader_charges_and_volumes_in_HSE06": "Y +2.28 e and 11.3 Å³; F -0.83 e and 11.0 Å³", "elastic_dipole_eV": {"HSE06": [8.6, 15.6, 22.4, -6.5, -1.0, -1.3], "DD-r²SCAN": [9.1, 16.2, 23.3, -7.1, -1.2, -1.2], "r²SCAN": [8.9, 16.0, 22.8, -6.4, -1.1, -1.3]}, "relaxation_volume_Å3": {"HSE06": 11.1, "DD-r²SCAN": 11.1, "r²SCAN": 11.4}, "relaxation_volume_with_the_Fermi_level_at_the_conduction_band_Å3": {"HSE06": 8.3, "DD-r²SCAN": 7.4, "r²SCAN": 7.8}, "slopes_of_the_formation_energy": {"meV_per_%_of_biaxial_strain": {"(0 0 1)": {"HSE06": -112, "DD-r²SCAN": -113, "r²SCAN": -113}}, "meV_per_%_of_strain_under_uniaxial_stress": {"[1 0 0]": {"HSE06": -3, "DD-r²SCAN": 0, "r²SCAN": -1}}}}], "levels": [{"transition": "(+1/0)", "notes": ["In r²SCAN it lies outside the gap."], "above_the_valence_band_eV": {"HSE06": 0.44, "DD-r²SCAN": 0.84, "r²SCAN": -0.14}, "growth_of_its_distance_from_the_valence_band_meV_per_GPa": {"HSE06": -5, "DD-r²SCAN": -4, "r²SCAN": -4}, "growth_of_its_distance_from_the_conduction_band_meV_per_GPa": {"HSE06": 14, "DD-r²SCAN": 15, "r²SCAN": 15}}, {"transition": "(0/-2)", "above_the_valence_band_eV": {"HSE06": 5.64, "DD-r²SCAN": 6.15, "r²SCAN": 4.82}, "growth_of_its_distance_from_the_valence_band_meV_per_GPa": {"HSE06": 14, "DD-r²SCAN": 14, "r²SCAN": 14}, "growth_of_its_distance_from_the_conduction_band_meV_per_GPa": {"HSE06": -5, "DD-r²SCAN": -3, "r²SCAN": -3}}], "agreement_of_the_methods": "Each of the defect's volumes and slopes has 3 methods. Of the 14 that aren't close to zero, they agree on every sign, and their range is a median 4% of the largest size. They agree on the order of the charges' volumes.", "series_in_HSE06": {"hydrostatic_pressure": {"volume_change_%": [-1.5, 0.0, 1.5], "pressure_GPa": [3.48, 0.0, -3.15], "band_gap_eV": [6.121, 6.085, 6.062], "charge_+1": {"change_in_formation_energy_meV": [152, 0, -153], "the_same_at_the_conduction_band_meV": [188, 0, -176], "mean_distance_from_Y_to_its_6_nearest_O_Å": [2.245, 2.258, 2.27], "mean_distance_from_F_to_its_2_nearest_Hf_Å": [2.195, 2.206, 2.218]}, "charge_0": {"change_in_formation_energy_meV": [140, 0, -136], "mean_distance_from_Y_to_its_6_nearest_O_Å": [2.243, 2.255, 2.267], "mean_distance_from_F_to_its_2_nearest_Hf_Å": [2.199, 2.21, 2.221]}, "charge_-2": {"change_in_formation_energy_meV": [230, 0, -225], "mean_distance_from_Y_to_its_1_nearest_F_Å": [2.172, 2.183, 2.193], "mean_distance_from_F_to_its_1_nearest_Y_Å": [2.172, 2.183, 2.193]}, "(+1/0)_above_the_valence_band_eV": [0.427, 0.44, 0.457], "(0/-2)_above_the_valence_band_eV": [5.689, 5.643, 5.599]}, "biaxial_strain_on_(0 0 1)": {"strain_%": [-2.0, -1.0, 0.0, 1.0, 2.0], "stress_GPa": [-10.51, -5.04, 0.0, 4.52, 8.34], "volume_change_per_unit_strain": 1.42, "band_gap_eV": [6.093, 6.098, 6.085, 6.081, 6.102], "rise_of_the_valence_top_beyond_its_mean_slope_meV": [17, -2, 0, -3, -18], "charge_+1": {"change_in_formation_energy_meV": [247, 113, 0, -115, -229], "the_same_at_the_conduction_band_meV": [254, 125, 0, -119, -212], "mean_distance_from_Y_to_its_6_nearest_O_Å": [2.237, 2.247, 2.258, 2.268, 2.278], "mean_distance_from_F_to_its_2_nearest_Hf_Å": [2.188, 2.197, 2.206, 2.216, 2.226]}, "charge_0": {"change_in_formation_energy_meV": [234, 117, 0, -114, -220], "mean_distance_from_Y_to_its_6_nearest_O_Å": [2.234, 2.244, 2.255, 2.266, 2.278], "mean_distance_from_F_to_its_2_nearest_Hf_Å": [2.192, 2.201, 2.21, 2.219, 2.227]}, "charge_-2": {"change_in_formation_energy_meV": [119, 96, 0, -119, -250], "mean_distance_from_Y_to_its_1_nearest_F_Å": [2.157, 2.17, 2.183, 2.195, 2.206], "mean_distance_from_F_to_its_1_nearest_Y_Å": [2.157, 2.17, 2.183, 2.195, 2.206]}, "(+1/0)_above_the_valence_band_eV": [0.427, 0.444, 0.44, 0.44, 0.448], "(0/-2)_above_the_valence_band_eV": [5.586, 5.633, 5.643, 5.641, 5.629]}, "uniaxial_stress_along_[1 0 0]": {"strain_%": [-1.0, 0.0, 1.0], "stress_GPa": [-3.36, 0.0, 3.11], "volume_change_per_unit_strain": 0.54, "band_gap_eV": [6.071, 6.085, 6.102], "charge_+1": {"change_in_formation_energy_meV": [18, 0, -25], "the_same_at_the_conduction_band_meV": [3, 0, -8], "mean_distance_from_Y_to_its_6_nearest_O_Å": [2.254, 2.258, 2.26], "mean_distance_from_F_to_its_2_nearest_Hf_Å": [2.198, 2.206, 2.215]}, "charge_0": {"change_in_formation_energy_meV": [38, 0, -36], "mean_distance_from_Y_to_its_6_nearest_O_Å": [2.25, 2.255, 2.26], "mean_distance_from_F_to_its_2_nearest_Hf_Å": [2.203, 2.21, 2.216]}, "charge_-2": {"change_in_formation_energy_meV": [-3, 0, -8], "mean_distance_from_Y_to_its_1_nearest_F_Å": [2.183, 2.183, 2.182], "mean_distance_from_F_to_its_1_nearest_Y_Å": [2.183, 2.183, 2.182]}, "(+1/0)_above_the_valence_band_eV": [0.46, 0.44, 0.428], "(0/-2)_above_the_valence_band_eV": [5.623, 5.643, 5.657]}}, "run_times": ["HSE06 relaxation and search for lower states of the perfect supercell, in the DFT code (144 atoms): 43 s on one H200.", "HSE06 relaxation and search for lower states, in the DFT code, 3 runs (144 atoms): 50 to 58 s each on one H100.", "HSE06 relaxations and searches for lower states under strain of the perfect supercell, in the DFT code, 3 runs (144 atoms): 71 to 142 s each on one H200.", "HSE06 relaxations and searches for lower states under strain, in the DFT code, 3 runs (144 atoms): 272 to 324 s each on one H100.", "DD-r²SCAN relaxation and search for lower states of the perfect supercell, in the DFT code (144 atoms): 57 s on one H100.", "DD-r²SCAN relaxation and search for lower states, in the DFT code, 3 runs (144 atoms): 58 to 72 s each on one H100.", "r²SCAN relaxation and search for lower states of the perfect supercell, in the DFT code (144 atoms): 171 s on 16 vCPUs (AMD EPYC).", "r²SCAN relaxation and search for lower states, in the DFT code, 3 runs (144 atoms): 309 to 497 s each on 16 vCPUs (AMD EPYC, Intel Xeon)."]}